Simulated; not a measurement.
{"formula": "BiSbO3", "space_group": "Pnnm", "property": "Bader charges", "method": {"name": "r²SCAN+rVV10, with Bader's analysis of the density", "program": "our DFT code", "known_error": "In our tests on over 100 crystals, our DFT code's and VASP's mean charges of an element differed by 0.01 e in the median, and by about 0.3 e at most, in perchlorates, where our DFT code's match a calculation with all the electrons."}, "notes": ["A Bader charge is not an oxidation state: in a salt it's usually smaller, and in an alloy it also counts how the atoms share the space.", "Our own script averages the atoms' charges, and gives any maximum of the density on a bond between two like atoms of a non-metal or metalloid to those atoms.", "The values leave out spin–orbit coupling.", "The remaining notes are on the crystal's structure and ground state.", "Without spin–orbit coupling, a wide gap in r²SCAN+rVV10 of an oxide of Bi is typically within about 10% of the measured edge of absorption.", "With spin–orbit coupling a gap in r²SCAN+rVV10 is usually too narrow, so it needn't be nearer the real one than the gap without."], "caution": "The crystal's structure or ground state is in some doubt; see the notes after the results.", "values": {"mean_charges_e": {"Bi": 1.85, "Sb": 1.92, "O": -1.26}, "mean_basin_volumes_Å3": {"Bi": 21.6, "Sb": 20.8, "O": 15.0}}, "structure": {"cell": {"a": 5.78, "b": 14.2, "c": 4.263}, "sites": [["Bi", "4g", 0.237, 0.0923, 0], ["Sb", "4g", 0.1883, 0.3554, 0], ["O", "4g", 0.0896, 0.2257, 0], ["O", "4g", 0.1383, 0.5984, 0], ["O", "4g", 0.4032, 0.8751, 0]], "relaxed_in": "r²SCAN+rVV10", "starting_structure": "a guess, made by putting other elements into another crystal's structure, and relaxing or resizing it with learned potentials"}, "ground_state": {"method": "r²SCAN+rVV10", "program": "our DFT code", "energy_above_hull_meV_per_atom": 89, "magnetic_order": "none"}, "notes_on_the_results": {"notes": ["The remaining notes are on the crystal's structure and ground state.", "The crystal's relaxation began in space group P2_1/c with 20 atoms in the primitive cell, and ended within 0.03 Å of the higher symmetry of space group Pnnm.", "Learned potentials relaxed some other structures of this formula and put them higher, and DFT didn't calculate them, so one may still be lower."]}, "run_times": {"this_property": ["Our DFT code, r²SCAN+rVV10 single point with Bader charges (20 atoms, 112 k-points): 20 s on 16 vCPUs (AMD EPYC)."]}}